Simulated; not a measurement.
{"formula": "CuMg(SeO4)2", "space_group": "P2_1/c", "property": "effective masses", "method": {"name": "r²SCAN without spin–orbit coupling or phonons, as the bare bands' conductivity masses, averaged over each edge's carriers at 300 K", "program": "The DFT code and BoltzTraP2 26.3.1", "known_error": "We have no test on magnets or on bands as narrow as its electrons' and holes', whose masses depend strongly on the functional, and whose real carriers often hop as small polarons."}, "notes": ["A carrier's mass is the harmonic mean over directions.", "The distance to the next band is the least at one k-point, among the states within 0.1 eV of the edge.", "The moments are held in their order, which a real crystal may have lost at 300 K. Another order, even of nearly the same energy, can halve or double a heavy mass.", "Values are capped at 50 mₑ. A heavier mass is only rough, and the interpolation's noise can make it far too light.", "Coordinates of k are in the reciprocal axes of the conventional cell.", "The remaining notes are on the crystal's structure and ground state.", "r²SCAN can choose the wrong magnetic order, or give one to a crystal that really has none."], "caution": "Some of these results are doubtful; see the notes after them.", "structure": {"cell": {"a": 5.024, "b": 8.845, "c": 8.061, "beta": 122.52}, "sites": [["Cu", "2a", 0, 0, 0], ["Mg", "2d", 0.5, 0, 0.5], ["Se", "4e", 0.1857, 0.1834, 0.7257], ["O", "4e", 0.1515, 0.6352, 0.9676], ["O", "4e", 0.1784, 0.127, 0.2438], ["O", "4e", 0.2455, 0.1211, 0.9357], ["O", "4e", 0.4829, 0.1284, 0.7115]], "relaxed_in": "r²SCAN", "starting_structure": "a guess, made by putting other elements into another crystal's structure, and relaxing or resizing it with learned potentials"}, "values": {"electron_mass_mₑ": 8.7, "electron_masses_by_direction_mₑ": {"along c": 4.2, "along b": 10, "normal to the bc plane": "over 50"}, "electron_density_of_states_mass_mₑ": 12, "effective_density_of_conduction_states_at_300_K_per_cm3": 9.9e+20, "conduction_bottom_at": "near k = (0.28, 0.45, −0.5)", "distance_to_the_next_conduction_band_of_its_spin_eV": 1.94, "hole_mass_mₑ": 5.5, "hole_masses_by_direction_mₑ": {"at 5° from a": 3.9, "along b": 5.0, "at 5° from the normal to the ab plane": 11}, "hole_density_of_states_mass_mₑ": 4.8, "effective_density_of_valence_states_at_300_K_per_cm3": 2.6e+20, "valence_top_at": "zone-boundary point k = (0.5, 0, 0)", "distance_to_the_next_valence_band_of_its_spin_eV": 0.03}, "ground_state": {"method": "r²SCAN", "program": "dft", "energy_above_hull_meV_per_atom": 0, "magnetic_order": "antiferromagnetic"}, "notes_on_the_results": {"notes": ["Electrons, whose edge lies at a point near k = (0.28, 0.45, −0.5): 4.15 mₑ along c, 10.4 along b and 130 normal to the bc plane, with a harmonic mean of 8.70. Their density-of-states mass, with all bands and valleys, is 11.6 mₑ. At the edge's own wavevector, the next band of its spin lies 3.09 eV higher. Among the states within 0.1 eV of the edge, that vertical distance falls to about 1.94 eV.", "The gap of these bands, 1.74 eV, is well under HSE06's, 4.21, but HSE06 can overstate the gaps of such compounds, so either may be the nearer.", "The remaining notes are on the crystal's structure and ground state.", "Without a U, the gap in r²SCAN of a compound with moments on an open d shell can be several times too narrow."]}, "run_times": {"this_property": ["r²SCAN single point with band energies, 6 runs (24 atoms, 144 k-points, spin-polarised): from 27 s (bands at 1 k-point) to 77 s (bands at 320 k-points) on 16 vCPUs (AMD EPYC), summing to 5.7 min.", "BoltzTraP2, band interpolation and Boltzmann transport (24 atoms, 10 bands, 357 irreducible k-points): 11 s on 4 vCPUs (AMD EPYC).", "Together these used 92 vCPU-minutes."]}}